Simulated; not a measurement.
{"reaction": "IrF6 + CH3CH2OH → Ir(CH3CH2O)F5 + HF", "what": "Protolysis in the gas: the CH3CH2O of CH3CH2OH takes the place of F on Ir, and that leaves with its H.", "about": "One reaction of two uncharged molecules in the gas. The first is a precursor for atomic layer or chemical vapour deposition, a fragment of one or the product of its earlier exchanges, and the other a co-reactant, etchant, by-product or radical that it may meet. Such reactions run where doses overlap, and are only analogues of those on a surface. The reaction was listed by rule, so the same pair may react faster in another way, and its molecules may never have been made. Each is taken as a monomer, though some, such as BH3 and many of Al's, dimerise. Formulas show which atoms are joined, and no multiple bonds.", "method": {"program": "PySCF 2.15.1, in Gaussian basis sets with density fitting. Elements beyond Kr have scalar-relativistic core potentials, and lighter ones no relativity.", "search": "The learned potential OrbMol-v2 searched each molecule's shapes, conformers and spins. It sought the path from random guesses with the bonds half made, and by drawing the free molecules together, and followed each saddle down on both sides. Isomers of one complex are taken to interconvert freely.", "structures": "The lowest few forms of each molecule and the lowest path's saddles were relaxed in ωB97X-D3(BJ), in def2-TZVP with def2-SVP on C and H. So were that path's intermediates, and the reactants' complex and the deepest one where the potential binds them by over 34 kJ/mol, in one whole spin. That functional also gave the harmonic vibrations (by finite differences), the dipoles, the Mayer bond orders and the Hirshfeld charges, whose free atoms are spherical, spin-restricted Hartree–Fock ones.", "energies": "Single points on those structures in def2-TZVPD, with no counterpoise correction. ωB97M-V is the main method, and each molecule has the spin that is lowest in it. Open shells are unrestricted, and so is a singlet saddle, pair's complex or molecule with a partly filled d shell, where ωB97X-D3(BJ) finds that lower. Those states were tested for stability only in that functional, from which the others start. The d⁰ molecules of Cr, Ru and Os were tested too, unless a doubt says otherwise, but are taken as open shells only where all four functionals prefer that by 8 kJ/mol or more, since exact exchange favours it. Other singlet molecules are restricted and untested. r²SCAN has no exact exchange, and usually puts barriers too low. Spin–orbit coupling is left out, but for the levels of free O, OH and halogen atoms, which are from separate first-order PBE0 runs in our DFT code.", "thermal_terms": "Ideal gases at 1 bar, of rigid rotors with unscaled harmonic vibrations, each in one conformer. The entropy of modes under about 100 cm⁻¹ is damped by Grimme's formula. All the methods share these terms.", "rates": "Transition-state theory from the free reactants over each saddle, with Eckart's tunnelling. That is in series with their meeting, as hard spheres 5 Å across, and with the products' parting, by detailed balance with such a meeting (or for a single product, with its falling apart at kT/h). They're forward rates, in the limit of high pressure, with any complex in a steady state. An error of 10 kJ/mol changes one eightfold at 300 °C. The shared entropies' error can be tenfold too, and isn't in the spread."}, "known_errors": ["Against measurements on small molecules, ωB97M-V missed three of our five marks. Its reaction enthalpies are off by 7 kJ/mol on average (8%) in 27 cases with no transition metal, which passed, and by 20 (24%) in 14 with one, which missed. Its 16 rates of abstraction are off threefold on average, which passed. Its 12 other rates are off twentyfold, and their changes between like cases by 106%, which missed. The worst are its only two of transition metals: Ti(NMe2)4 with NH3 is ten million times too slow, for no known reason, and Fe(CO)4 with H2, which changes spin, 20,000 times too fast. Its 20 activation energies are off by 7 kJ/mol (42%), which missed. In that order CCSD(T), which lacks that Ti case, is off by 6%, 16%, elevenfold, eightfold and 21%. Four more cases have no calculated rate. Nearly all the rates are of silanes and germanes, and none is of Mo, W, Ru, Rh or Ir, nor of an exchange between centres, a silylation, an addition to an oxo or a transfer of O.", "In 47 random cases with a rate, most of them small, a separate search from other random starts gave one over ten times higher in 1 (2%), by 300,000 times, and over ten times lower in 2.", "DFT refines only the potential's lowest saddle for a stage, unless that fails. "], "molecules": {"IrF6": {"spin": "quartet", "reacting_bonds": ["Ir–F 1.83 Å, order 0.96"], "charges_e": ["Ir +0.87"], "dipole_D": 0.0, "symmetry_number": 24}, "CH3CH2OH": {"spin": "singlet", "reacting_bonds": ["H–O 0.96 Å, order 0.98"], "dipole_D": 1.66, "symmetry_number": 1}, "Ir(CH3CH2O)F5": {"spin": "quartet", "other_spins_over_it_kJ_mol": {"doublet, as one determinant that mixes spins (⟨S²⟩ is 1.68 in ωB97M-V), so the pure spin's gap can be far from this": {"ωB97M-V": 32.2, "PW6B95-D3(BJ)": 32.1, "PBE0-D3(BJ)": 35.7, "r²SCAN-D4": 38.4}}, "reacting_bonds": ["Ir–O 1.85 Å, order 1.13"], "charges_e": ["Ir +0.80"], "dipole_D": 5.44, "symmetry_number": 1}, "HF": {"spin": "singlet", "reacting_bonds": ["H–F 0.93 Å, order 0.97"], "dipole_D": 1.9, "symmetry_number": 1}}, "reaction_enthalpy_at_298_K_kJ_mol": {"ωB97M-V": -67.5, "PW6B95-D3(BJ)": -74.3, "PBE0-D3(BJ)": -70.3, "r²SCAN-D4": -64.3, "range": "10.0 kJ/mol, 14% of their mean size", "signs": "agree"}, "of_which_zero_point_kJ_mol": -8.5, "reaction_entropy_at_298_K_J_mol_K": -4.3, "ωB97M-V_reaction_free_energy_at_1_bar_kJ_mol": {"100 °C": -65.3, "200 °C": -64.3, "300 °C": -63.4, "400 °C": -62.6}, "paths": [{"whole_spin": "quartet", "tries": 240, "path": "The lowest found. A lower one may exist.", "stages": [{"imaginary_mode_cm-1": "148i", "enthalpy_over_the_free_reactants_at_298_K_kJ_mol": {"ωB97M-V": 66.2, "PW6B95-D3(BJ)": 78.7, "PBE0-D3(BJ)": 95.5, "r²SCAN-D4": 119.5, "range": "53.3 kJ/mol, 59% of their mean size", "signs": "agree"}, "of_which_zero_point_kJ_mol": -12.1, "entropy_at_298_K_J_mol_K": -127.0, "parting": ["Ir–F 2.48 Å, order 0.19", "H–O 1.76 Å, order 0.05"], "forming": ["Ir–O 2.64 Å, order 0.13", "H–F 0.94 Å, order 0.90"], "charge_on_the_first_reactants_atoms_e": -0.38, "spin_on_them": 1.98, "structure_Å": "Ir 0.00 0.00 0.00; F -1.85 -0.20 -1.64; F 0.72 0.13 1.68; F -1.28 1.27 0.44; F 1.31 -1.28 -0.42; F -1.14 -1.34 0.58; F 1.17 1.36 -0.56; C 1.78 -0.16 -4.58; H 2.84 -0.11 -4.86; H 1.36 -1.10 -4.97; H 1.26 0.68 -5.07; C 1.64 -0.07 -3.08; H 2.18 -0.87 -2.52; H 2.09 0.84 -2.62; O 0.36 -0.12 -2.61; H -1.40 -0.22 -2.47"}], "lowest_complexes_found": [{"what": "the products' complex", "enthalpy_over_the_free_reactants_at_298_K_kJ_mol": {"ωB97M-V": -91.2, "PW6B95-D3(BJ)": -96.4, "PBE0-D3(BJ)": -91.9, "r²SCAN-D4": -88.6, "range": "7.8 kJ/mol, 8% of their mean size", "signs": "agree"}, "entropy_at_298_K_J_mol_K": -121.5, "parting": ["Ir–F 3.64 Å, order 0.03", "H–O 2.80 Å, order 0.00"], "forming": ["Ir–O 1.85 Å, order 1.12", "H–F 0.94 Å, order 0.92"], "charge_on_the_first_reactants_atoms_e": -0.32, "spin_on_them": 2.39}]}], "rates": {"°C": [100, 200, 300, 400], "log10_rate_constant_cm3_per_molecule_and_s": {"ωB97M-V": [-22.4, -20.4, -19.0, -18.0], "PW6B95-D3(BJ)": [-24.2, -21.7, -20.1, -18.9], "PBE0-D3(BJ)": [-26.5, -23.6, -21.6, -20.2], "r²SCAN-D4": [-29.9, -26.2, -23.8, -22.1], "range": [7.5, 5.8, 4.8, 4.1]}, "ωB97M-V_log10_chance_per_collision": [-13.0, -11.0, -9.6, -8.6], "ωB97M-V_limited_at_300_°C_by": "a saddle", "ωB97M-V_tunnelling_factor_at_the_highest_saddle": [1.0, 1.0, 1.0, 1.0]}, "doubts": ["An open 5d shell has strong spin–orbit coupling, which is left out, and can move these energies by tens of kJ/mol."], "run_times": ["search over shapes, conformers and spins, with the learned potential OrbMol-v2, 4 runs (2 to 14 atoms): 12 to 67 s each on 4 vCPUs (AMD EPYC, Intel Xeon).", "ωB97X-D3(BJ) relaxations and vibrations, and single points in four functionals, in PySCF (7 atoms): 3,245 s on 16 vCPUs (AMD EPYC).", "ωB97X-D3(BJ) relaxations and vibrations, and single points in four functionals, in PySCF, 2 runs (2 to 9 atoms): 10 to 112 s each on 4 vCPUs (AMD EPYC, Intel Xeon).", "ωB97X-D3(BJ) relaxations and vibrations, and single points in four functionals, in PySCF (14 atoms): 11,046 s on 8 vCPUs (AMD EPYC).", "search for a reaction's path, with the learned potential OrbMol-v2, 2 runs (16 atoms): 501 to 673 s each on 16 vCPUs (AMD EPYC, Intel Xeon).", "ωB97X-D3(BJ) saddle search and vibrations, and single points in four functionals, in PySCF (16 atoms): 2,747 s on 16 vCPUs (AMD EPYC).", "ωB97X-D3(BJ) relaxation of a complex, its vibrations, and single points in four functionals, in PySCF (16 atoms): 3,483 s on 16 vCPUs (AMD EPYC).", "ωB97X-D3(BJ) relaxation of a complex, in PySCF (16 atoms): 3,633 s on 16 vCPUs (AMD EPYC)."]}